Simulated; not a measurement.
{"formula": "Zr5Co2In4", "space_group": "Pbam", "property": "magnetic ground state among collinear orders", "method": {"name": "r²SCAN", "program": "dft", "known_error": "On metals of V to Ni other than oxides and halides in our tests, it told rightly whether a magnet has a net moment or is an antiferromagnet in 82 of 96, made strong magnets' net moments 14% too large on average, and gave moments to 13 of 22 that have no magnetic order. Its competing phases and elements may have used any of our builds. Put on one zero, their energies agreed within 0.13 meV per atom in nine of ten, but about one magnetic run in fifty ended in another state."}, "notes": ["The moments are spins alone, and a site's is that within a sphere whose radius is about 0.4 of its atom's shortest bond.", "A label such as Zr1 counts that element's sites, in the structure's order.", "Plain r²SCAN's moments in the antiferromagnetic metals that we tested were about right where the measured ones are large, but 1 to 2 μB too high where those are about 2 μB or less. Plain r²SCAN also gives moments, small or large, to many metals that have no magnetic order."], "caution": "Some of these results are doubtful; see the notes after them.", "structure": {"cell": {"a": 7.537, "b": 17.292, "c": 3.336}, "sites": [["Zr", "2a", 0, 0, 0], ["Zr", "4g", 0.1386, 0.4163, 0], ["Zr", "4g", 0.2362, 0.722, 0], ["Co", "4h", 0.0508, 0.3053, 0.5], ["In", "4h", 0.0577, 0.8481, 0.5], ["In", "4h", 0.1952, 0.5679, 0.5]], "relaxed_in": "r²SCAN", "starting_structure": "a guess, made by putting other elements into another crystal's structure, and relaxing or resizing it with learned potentials"}, "values": {"magnetic_order": "antiferromagnetic", "kind_of_order_is_decided_in_this_method": true, "net_moment_μB_per_formula_unit": 0.0, "site_moments_μB": {"Zr1": [0.04, -0.04], "Zr2": [0.07, -0.07], "Co": [1.17, -1.17]}, "list_of_orders": [{"order": "the ground state's order (spins opposed in none of the Co–Co pairs at 3.34 Å, all at 4.23 Å and none at 6.74 Å)", "energy_meV_per_magnetic_atom": -49}, {"order": "spins opposed in none of the Co–Co pairs at 3.34 Å, all at 4.23 Å and all at 6.74 Å", "energy_meV_per_magnetic_atom": -48}, {"order": "spins opposed in none of the Co–Co pairs at 3.34 Å, half at 4.23 Å and half at 6.74 Å", "energy_meV_per_magnetic_atom": -24}, {"order": "spins opposed in none of the Co–Co pairs at 3.34 Å, half at 4.23 Å and none at 6.74 Å", "energy_meV_per_magnetic_atom": -19.8}, {"order": "parallel spins (0.9 μB on Co)", "energy_meV_per_magnetic_atom": 0}, {"order": "spins opposed in all of the Co–Co pairs at 3.34 Å, half at 4.23 Å and all at 6.74 Å (0.8 μB on Co)", "energy_meV_per_magnetic_atom": 17.7}]}, "ground_state": {"method": "r²SCAN", "program": "dft", "energy_above_hull_meV_per_atom": 0}, "notes_on_the_results": {"notes": ["By their coarse meshes of k-points, the list's energies can be several meV off.", "Spins are parallel out to 3.34 Å, and opposed in all of the Co–Co pairs at 4.23 Å and in all at 5.38 Å. The spins form (010) layers 1.9 to 6.7 Å apart, two up and two down.", "This is the lowest state found from 14 collinear starts. The list's distances and energies, per Co, are from rougher runs with fewer k-points, on the structure relaxed from parallel spins. With the two compared states relaxed and with the full k-points, this state lies 52 meV per Co below parallel spins. The list leaves out further states, from −17.7 up."]}}